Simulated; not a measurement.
{"formula": "Y3Ir2Si2", "space_group": "Cmcm", "property": "Bader charges", "method": {"name": "r²SCAN, with Bader's analysis of the density", "program": "our DFT code", "known_error": "In our tests on over 100 crystals, our DFT code's and VASP's mean charges of an element differed by 0.01 e in the median, and by about 0.3 e at most, in perchlorates, where our DFT code's match a calculation with all the electrons."}, "notes": ["Sites are numbered by element in the order of the structure's list, and are given only where an element's atoms differ by 0.05 e or more.", "A Bader charge is not an oxidation state: in a salt it's usually smaller, and in an alloy it also counts how the atoms share the space.", "Our own script averages the atoms' charges, and gives any maximum of the density on a bond between two like atoms of a non-metal or metalloid to those atoms.", "Electrons between the atoms, as in an electride, count as an atom's unless the density has a maximum there.", "The values leave out spin–orbit coupling."], "caution": "The crystal's structure or ground state is in some doubt; see the notes after the results.", "values": {"mean_charges_e": {"Y": 1.64, "Ir": -2.26, "Si": -0.2}, "charges_of_unlike_sites_e": {"Ir1": -2.16, "Ir2": -2.37}, "mean_basin_volumes_Å3": {"Y": 15.6, "Ir": 29.1, "Si": 17.3}}, "structure": {"cell": {"a": 4.064, "b": 10.384, "c": 13.24}, "sites": [["Y", "4c", 0, 0.0159, 0.25], ["Y", "8f", 0, 0.2757, 0.6045], ["Ir", "4a", 0, 0, 0], ["Ir", "4c", 0, 0.3131, 0.25], ["Si", "8f", 0, 0.4366, 0.0889]], "relaxed_in": "r²SCAN", "starting_structure": "a guess, made by putting other elements into another crystal's structure, and relaxing or resizing it with learned potentials"}, "ground_state": {"method": "r²SCAN", "program": "our DFT code", "energy_above_hull_meV_per_atom": 0, "magnetic_order": "none"}, "notes_on_the_results": {"notes": ["The remaining notes are on the crystal's structure and ground state.", "Learned potentials relaxed some other structures of this formula and put them higher, and DFT didn't calculate them, so one may still be lower."]}, "run_times": {"this_property": ["Our DFT code, r²SCAN single point with Bader charges (14 atoms, 324 k-points): 17 s on 16 vCPUs (AMD EPYC)."]}}